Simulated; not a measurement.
{"material": "P4₂/mnm MgF₂(110) on P6₃mc CdS(10-10)", "family": "junctions of semiconductors and insulators", "design": {"substrate": "CdS", "film": "MgF2", "fit": 1}, "method": "One abrupt interface between two stoichiometric slabs in vacuum, at 0 K, with the film strained to the substrate. Indices are on the axes of each space group's standard setting. Each crystal was relaxed beforehand in r²SCAN+rVV10 in VASP. The learned potential PET-MAD ranked its faces and endings, and with D3 chose the arrangement, and but for magnetic metals and some other magnets set the film's thinning and inner displacements and each slab's far face, which DFT holds as they are. r²SCAN+rVV10 in our DFT code (PAW, 480 eV, dipole correction) relaxed up to 6 Å on each side of the interface, and the same atoms of each slab alone, for up to three pairs of endings. The values are those of the pair with the highest work of separation less the cost of its two cuts, which is the potential's less what the bare slabs gain in DFT. Band edges are those of the unstrained bulk crystals in HSE06, plus any spin–orbit shift from r²SCAN in VASP, lined up by the atoms' potentials in each slab's middle, and followed to the interface along any field there.", "check_against_measurements": {"summary": "The valence offsets were compared with published measurements on 103 pairs, whatever face was measured, and the conduction offsets on 40, many of them derived from measured gaps. They were 0.91 and 0.93 eV off (root mean square). Half of the valence offsets were within 0.38 eV, but 19 missed by over 1 eV, and the worst by 3.9 eV. Sorted afterwards, those with a face that is said to be made neutral by a partly filled plane, or with a warning of a field, did no better than predicting no change, and those with a gap of over 6 eV were about 1.2 eV off. The work and the dipole are unchecked. About a fifth of the library was added after this comparison: most of its magnets, ordered alloys and semimetals, every crystal of over 24 atoms, and those with Pr, Nd or a noble gas.", "properties": {"valence offset": {"bar": "missed, with a mean error in a change of 0.92 eV, against a bar of 0.35 and 1.76 for predicting no change", "least_change_taken_as_resolved": "0.95 eV"}, "conduction offset": {"bar": "missed, with a mean error in a change of 0.70 eV, against a bar of 0.35 and 1.42 for predicting no change", "least_change_taken_as_resolved": "0.95 eV"}}}, "warnings": ["Nothing tests how far the two crystals would react in time, or whether this interface could be grown. Other faces, endings or oxygen contents can give very different values."], "substrate": {"formula": "CdS", "space_group": "P6_3mc", "lattice_lengths_A": [4.149, 4.149, 6.761], "face": "(10-10)", "cells_in_the_ending": 1, "outer_planes_before_relaxing": "CdS, CdS at 1.2 Å", "on_the_relaxed_bare_face": "each element's outermost atom lies at a depth of 0.0 Å for S and 0.8 Å for Cd", "hse06_gap_eV": 2.19, "r2scan_rvv10_gap_without_spin_orbit_coupling_eV": 1.59, "spin_orbit_coupling_included": true, "bare_ionisation_energy_eV": 6.74, "bare_electron_affinity_eV": 4.55}, "film": {"formula": "MgF2", "space_group": "P4_2/mnm", "lattice_lengths_A": [4.586, 4.586, 3.027], "face": "(110)", "cells_in_the_ending": 1, "outer_planes_before_relaxing": "F, Mg₂F₂ at 1.3 Å, F at 2.6 Å", "on_the_relaxed_bare_face": "each element's outermost atom lies at a depth of 0.0 Å for F and 1.1 Å for Mg", "note": "The lattice lengths are the unstrained crystal's, and the bare levels the strained film's.", "hse06_gap_eV": 9.63, "r2scan_rvv10_gap_without_spin_orbit_coupling_eV": 8.14, "spin_orbit_coupling_included": false, "bare_ionisation_energy_eV": 11.11, "bare_electron_affinity_eV": 1.48}, "fit": "4 cells of MgF₂(110) on 3 of CdS(10-10), with [1-10] along [0001], in 84.2 Å² and 216 atoms; the film is strained by +4.2% and +2.8% in the plane and −1.0% along its normal", "values": {"valence_offset_eV": -4.11, "conduction_offset_eV": 3.33, "work_of_separation_J_per_m2": 0.79, "shortest_distance_across_A": 2.29, "interface_dipole_eV": 0.27, "alignment": "straddling (type I), with the lower conduction edge in CdS and the higher valence edge in CdS"}, "standard_errors": {}, "definitions": {"valence_offset_eV": "The film's valence edge less the substrate's.", "conduction_offset_eV": "The film's conduction edge less the substrate's.", "work_of_separation_J_per_m2": "The energy to part the interface into two relaxed slabs, with the film still strained.", "shortest_distance_across_A": "The shortest distance between an atom of the substrate and one of the film.", "interface_dipole_eV": "How far joining raises the film's levels against the substrate's, from where a common vacuum level puts them."}, "search": ["the learned potential PET-MAD, with D3's dispersion, relaxed 32 placings, and has a work of separation of 0.80 J/m² for this one", "CdS ends, before relaxing and in one cell of its face, in CdS, CdS at 1.2 Å", "MgF₂ ends, before relaxing and in one cell of its face, in F, Mg₂F₂ at 1.3 Å, F at 2.6 Å"], "other_endings": [], "bonding": "shortest distance across 2.29 Å (F–Cd, the film's atom first); contacts within 1.17 times their covalent radii and 0.7 Å of both atoms' shortest: F–Cd 2.4 per nm² at 2.29 Å, Mg–S 2.4 per nm² at 2.67 Å", "structure": {"cell_A": [[0.0, 6.761, 0.0], [-12.448, 0.0, 0.0], [0.0, 0.0, 53.76]], "symbols": "Cd S Cd S Cd S Cd S Cd S Cd S Cd S Cd S Cd S Cd S Cd S Cd S Cd S Cd S Cd S Cd S Cd S Cd S Cd S Cd S Cd S Cd S Cd S Cd S Cd S Cd S Cd S Cd S Cd S Cd S Cd S Cd S Cd S Cd S Cd S Cd S F Mg Mg F F F F Mg Mg F F F F Mg Mg F F F F Mg Mg F F F F Mg Mg F F F F Mg Mg F F F F Mg Mg F F F F Mg Mg F F F F Mg Mg F F F F Mg Mg F F F F Mg Mg F F F F Mg Mg F F F F Mg Mg F F F F Mg Mg F F F F Mg Mg F F F F Mg Mg F F F F Mg Mg F F F F Mg Mg F F F F Mg Mg F F F F Mg Mg F F F F Mg Mg F F F F Mg Mg F F F F Mg Mg F F F F Mg Mg F F F", "substrate_atoms": 72, "positions_from_the_learned_potential_A": [[-6.22, 6.3, 7.84], [-6.22, 4.02, 7.09], [-8.3, 3.36, 8.33], [-8.3, 0.77, 8.48], [-4.15, 6.71, 10.9], [-4.15, 4.18, 10.8], [-6.22, 3.38, 12.02], [-6.22, 0.84, 12.02], [-6.22, 0.0, 14.42], [-6.22, 4.22, 14.42], [-8.3, 3.38, 15.62], [-8.3, 0.84, 15.62], [-4.15, 0.0, 18.01], [-4.15, 4.22, 18.01], [-6.22, 3.38, 19.21], [-6.22, 0.84, 19.21], [-6.22, 0.0, 21.61], [-6.22, 4.22, 21.61], [-8.29, 3.34, 22.74], [-8.3, 0.8, 22.87], [-4.16, 0.01, 25.32], [-4.16, 4.22, 25.11], [-6.22, 3.25, 26.24], [-6.22, 0.78, 26.63], [-2.07, 6.3, 7.84], [-2.07, 4.02, 7.09], [-4.15, 3.36, 8.33], [-4.15, 0.77, 8.48], [-12.45, 6.71, 10.9], [-12.45, 4.18, 10.8], [-2.07, 3.38, 12.02], [-2.07, 0.84, 12.02], [-2.07, 0.0, 14.42], [-2.07, 4.22, 14.42], [-4.15, 3.38, 15.62], [-4.15, 0.84, 15.62], [-0.0, 0.0, 18.01], [-0.0, 4.22, 18.01], [-2.07, 3.38, 19.21], [-2.07, 0.84, 19.21], [-2.07, 0.0, 21.61], [-2.07, 4.22, 21.61], [-4.16, 3.34, 22.74], [-4.15, 0.8, 22.87], [-12.45, 6.76, 25.26], [-12.44, 4.21, 25.06], [-2.07, 3.16, 25.97], [-2.04, 0.75, 26.54], [-10.37, 6.3, 7.84], [-10.37, 4.02, 7.09], [-12.45, 3.36, 8.33], [-12.45, 0.77, 8.48], [-8.3, 6.71, 10.9], [-8.3, 4.18, 10.8], [-10.37, 3.38, 12.02], [-10.37, 0.84, 12.02], [-10.37, 0.0, 14.42], [-10.37, 4.22, 14.42], [-12.45, 3.38, 15.62], [-12.45, 0.84, 15.62], [-8.3, 0.0, 18.01], [-8.3, 4.22, 18.01], [-10.37, 3.38, 19.21], [-10.37, 0.84, 19.21], [-10.37, 0.0, 21.61], [-10.37, 4.22, 21.61], [-12.45, 3.33, 22.7], [-12.45, 0.8, 22.83], [-8.28, 0.01, 25.32], [-8.28, 4.22, 25.11], [-10.37, 3.16, 25.97], [-10.4, 0.75, 26.54], [-7.78, 0.68, 46.67], [-7.78, 4.06, 45.32], [-9.33, 0.68, 45.55], [-9.33, 2.81, 45.52], [-9.33, 5.31, 45.52], [-7.78, 0.68, 44.16], [-7.78, 4.06, 43.41], [-7.78, 0.68, 42.2], [-9.33, 4.06, 42.13], [-9.33, 6.11, 42.17], [-9.33, 2.01, 42.17], [-7.78, 4.06, 40.9], [-7.78, 0.68, 40.2], [-7.78, 4.06, 38.94], [-9.33, 0.68, 38.94], [-9.33, 2.74, 38.95], [-9.33, 5.38, 38.94], [-7.78, 0.68, 37.69], [-7.78, 4.06, 36.99], [-7.78, 0.68, 35.73], [-9.33, 4.06, 35.73], [-9.33, 6.12, 35.73], [-9.33, 2.0, 35.73], [-7.78, 4.06, 34.48], [-7.78, 0.68, 33.78], [-7.79, 4.06, 32.54], [-9.35, 0.68, 32.52], [-9.35, 2.73, 32.51], [-9.35, 5.39, 32.52], [-7.79, 0.67, 31.28], [-7.81, 4.08, 30.61], [-7.73, 0.68, 29.35], [-9.28, 4.06, 29.26], [-9.25, 6.13, 29.22], [-9.26, 1.98, 29.25], [-7.66, 3.99, 28.1], [-10.89, 0.68, 46.67], [-10.89, 4.06, 45.32], [-12.44, 0.68, 45.55], [-12.45, 2.81, 45.52], [-12.45, 5.31, 45.52], [-10.89, 0.68, 44.16], [-10.89, 4.06, 43.41], [-10.89, 0.68, 42.2], [-12.45, 4.06, 42.13], [-12.44, 6.11, 42.17], [-12.45, 2.01, 42.17], [-10.89, 4.06, 40.9], [-10.89, 0.68, 40.2], [-10.89, 4.06, 38.94], [-12.45, 0.68, 38.94], [-12.44, 2.74, 38.95], [-12.45, 5.38, 38.94], [-10.89, 0.68, 37.69], [-10.89, 4.06, 36.99], [-10.89, 0.68, 35.73], [-12.45, 4.06, 35.73], [-12.44, 6.12, 35.73], [-12.45, 2.0, 35.73], [-10.89, 4.06, 34.48], [-10.89, 0.68, 33.78], [-10.89, 4.06, 32.5], [-12.45, 0.68, 32.48], [-12.45, 2.73, 32.49], [-12.45, 5.39, 32.49], [-10.89, 0.67, 31.19], [-10.89, 4.07, 30.52], [-10.86, 0.67, 29.18], [-12.45, 4.06, 29.2], [-12.45, 6.14, 29.12], [-12.44, 1.99, 29.13], [-10.82, 4.05, 28.03], [-1.55, 0.68, 46.67], [-1.55, 4.06, 45.32], [-3.11, 0.68, 45.55], [-3.11, 2.81, 45.52], [-3.11, 5.31, 45.52], [-1.55, 0.68, 44.16], [-1.55, 4.06, 43.41], [-1.55, 0.68, 42.2], [-3.11, 4.06, 42.13], [-3.11, 6.11, 42.17], [-3.11, 2.01, 42.17], [-1.55, 4.06, 40.9], [-1.55, 0.68, 40.2], [-1.55, 4.06, 38.94], [-3.11, 0.68, 38.94], [-3.11, 2.74, 38.95], [-3.11, 5.38, 38.94], [-1.55, 0.68, 37.69], [-1.55, 4.06, 36.99], [-1.55, 0.68, 35.73], [-3.11, 4.06, 35.73], [-3.11, 6.12, 35.73], [-3.11, 2.0, 35.73], [-1.55, 4.06, 34.48], [-1.55, 0.68, 33.78], [-1.55, 4.06, 32.5], [-3.09, 0.68, 32.52], [-3.09, 2.73, 32.51], [-3.09, 5.39, 32.52], [-1.55, 0.68, 31.19], [-1.55, 4.07, 30.52], [-1.59, 0.67, 29.18], [-3.16, 4.07, 29.26], [-3.19, 6.13, 29.22], [-3.18, 1.99, 29.24], [-1.63, 4.05, 28.03], [-4.66, 0.68, 46.67], [-4.67, 4.06, 45.32], [-6.22, 0.68, 45.55], [-6.22, 2.81, 45.52], [-6.22, 5.31, 45.52], [-4.66, 0.68, 44.16], [-4.66, 4.06, 43.41], [-4.67, 0.68, 42.2], [-6.22, 4.06, 42.13], [-6.22, 6.11, 42.17], [-6.22, 2.01, 42.17], [-4.67, 4.06, 40.9], [-4.66, 0.68, 40.2], [-4.67, 4.06, 38.94], [-6.22, 0.68, 38.94], [-6.22, 2.74, 38.95], [-6.22, 5.38, 38.94], [-4.67, 0.68, 37.69], [-4.66, 4.06, 36.99], [-4.67, 0.68, 35.73], [-6.22, 4.06, 35.73], [-6.22, 6.12, 35.73], [-6.22, 2.0, 35.73], [-4.67, 4.06, 34.48], [-4.66, 0.68, 33.78], [-4.66, 4.06, 32.54], [-6.22, 0.68, 32.54], [-6.22, 2.74, 32.51], [-6.22, 5.38, 32.53], [-4.65, 0.67, 31.29], [-4.64, 4.07, 30.61], [-4.71, 0.68, 29.35], [-6.22, 4.07, 29.42], [-6.22, 6.12, 29.41], [-6.22, 2.0, 29.45], [-4.79, 3.98, 28.1]], "relaxed_positions_A": [[-6.22, 6.3, 7.84], [-6.22, 4.02, 7.09], [-8.3, 3.36, 8.33], [-8.3, 0.77, 8.48], [-4.15, 6.71, 10.9], [-4.15, 4.18, 10.8], [-6.22, 3.38, 12.02], [-6.22, 0.84, 12.02], [-6.22, 0.0, 14.42], [-6.22, 4.22, 14.42], [-8.3, 3.38, 15.62], [-8.3, 0.84, 15.62], [-4.15, 0.0, 18.01], [-4.15, 4.22, 18.01], [-6.22, 3.38, 19.21], [-6.22, 0.84, 19.21], [-6.22, 0.0, 21.61], [-6.22, 4.22, 21.61], [-8.29, 3.34, 22.74], [-8.3, 0.8, 22.87], [-4.16, 0.0, 25.32], [-4.17, 4.22, 25.1], [-6.22, 3.25, 26.24], [-6.22, 0.78, 26.64], [-2.07, 6.3, 7.84], [-2.07, 4.02, 7.09], [-4.15, 3.36, 8.33], [-4.15, 0.77, 8.48], [-12.45, 6.71, 10.9], [-12.45, 4.18, 10.8], [-2.07, 3.38, 12.02], [-2.07, 0.84, 12.02], [-2.07, 0.0, 14.42], [-2.07, 4.22, 14.42], [-4.15, 3.38, 15.62], [-4.15, 0.84, 15.62], [0.0, 0.0, 18.01], [0.0, 4.22, 18.01], [-2.07, 3.38, 19.21], [-2.07, 0.84, 19.21], [-2.07, 0.0, 21.61], [-2.07, 4.22, 21.61], [-4.16, 3.34, 22.74], [-4.15, 0.8, 22.87], [-12.45, 6.75, 25.26], [-12.45, 4.21, 25.06], [-2.08, 3.15, 25.97], [-2.04, 0.74, 26.55], [-10.37, 6.3, 7.84], [-10.37, 4.02, 7.09], [-12.45, 3.36, 8.33], [-12.45, 0.77, 8.48], [-8.3, 6.71, 10.9], [-8.3, 4.18, 10.8], [-10.37, 3.38, 12.02], [-10.37, 0.84, 12.02], [-10.37, 0.0, 14.42], [-10.37, 4.22, 14.42], [-12.45, 3.38, 15.62], [-12.45, 0.84, 15.62], [-8.3, 0.0, 18.01], [-8.3, 4.22, 18.01], [-10.37, 3.38, 19.21], [-10.37, 0.84, 19.21], [-10.37, 0.0, 21.61], [-10.37, 4.22, 21.61], [-12.45, 3.33, 22.7], [-12.45, 0.8, 22.83], [-8.28, 0.0, 25.32], [-8.28, 4.22, 25.1], [-10.37, 3.15, 25.97], [-10.41, 0.74, 26.55], [-7.78, 0.68, 46.67], [-7.78, 4.06, 45.32], [-9.33, 0.68, 45.55], [-9.33, 2.81, 45.51], [-9.33, 5.31, 45.51], [-7.78, 0.68, 44.16], [-7.78, 4.06, 43.41], [-7.78, 0.68, 42.2], [-9.33, 4.06, 42.13], [-9.33, 6.11, 42.17], [-9.33, 2.01, 42.17], [-7.78, 4.06, 40.9], [-7.78, 0.68, 40.2], [-7.78, 4.06, 38.94], [-9.33, 0.68, 38.94], [-9.33, 2.74, 38.94], [-9.33, 5.38, 38.94], [-7.78, 0.68, 37.68], [-7.78, 4.06, 36.99], [-7.78, 0.68, 35.73], [-9.33, 4.06, 35.73], [-9.33, 6.12, 35.73], [-9.33, 2.0, 35.73], [-7.78, 4.06, 34.47], [-7.78, 0.68, 33.78], [-7.79, 4.06, 32.54], [-9.35, 0.68, 32.51], [-9.35, 2.73, 32.52], [-9.35, 5.39, 32.53], [-7.79, 0.67, 31.28], [-7.81, 4.08, 30.61], [-7.74, 0.68, 29.34], [-9.28, 4.06, 29.26], [-9.25, 6.13, 29.23], [-9.27, 1.98, 29.26], [-7.66, 3.98, 28.11], [-10.89, 0.68, 46.67], [-10.89, 4.06, 45.32], [-12.44, 0.68, 45.55], [-12.45, 2.81, 45.51], [-12.45, 5.31, 45.51], [-10.89, 0.68, 44.16], [-10.89, 4.06, 43.41], [-10.89, 0.68, 42.2], [-12.45, 4.06, 42.13], [-12.44, 6.11, 42.17], [-12.45, 2.01, 42.17], [-10.89, 4.06, 40.9], [-10.89, 0.68, 40.2], [-10.89, 4.06, 38.94], [-12.45, 0.68, 38.94], [-12.44, 2.74, 38.94], [-12.45, 5.38, 38.94], [-10.89, 0.68, 37.68], [-10.89, 4.06, 36.99], [-10.89, 0.68, 35.73], [-12.45, 4.06, 35.73], [-12.44, 6.12, 35.73], [-12.45, 2.0, 35.73], [-10.89, 4.06, 34.47], [-10.89, 0.68, 33.78], [-10.89, 4.06, 32.49], [-12.44, 0.68, 32.48], [-12.44, 2.73, 32.49], [-12.45, 5.39, 32.5], [-10.89, 0.67, 31.19], [-10.89, 4.07, 30.52], [-10.86, 0.67, 29.18], [-12.45, 4.06, 29.2], [-12.45, 6.14, 29.14], [-12.45, 1.98, 29.14], [-10.82, 4.05, 28.03], [-1.55, 0.68, 46.67], [-1.55, 4.06, 45.32], [-3.11, 0.68, 45.55], [-3.11, 2.81, 45.51], [-3.11, 5.31, 45.51], [-1.55, 0.68, 44.16], [-1.55, 4.06, 43.41], [-1.55, 0.68, 42.2], [-3.11, 4.06, 42.13], [-3.11, 6.11, 42.17], [-3.11, 2.01, 42.17], [-1.55, 4.06, 40.9], [-1.55, 0.68, 40.2], [-1.55, 4.06, 38.94], [-3.11, 0.68, 38.94], [-3.11, 2.74, 38.94], [-3.11, 5.38, 38.94], [-1.55, 0.68, 37.68], [-1.55, 4.06, 36.99], [-1.55, 0.68, 35.73], [-3.11, 4.06, 35.73], [-3.11, 6.12, 35.73], [-3.11, 2.0, 35.73], [-1.55, 4.06, 34.47], [-1.55, 0.68, 33.78], [-1.55, 4.06, 32.49], [-3.09, 0.68, 32.51], [-3.1, 2.73, 32.52], [-3.09, 5.39, 32.53], [-1.55, 0.67, 31.19], [-1.55, 4.07, 30.52], [-1.59, 0.67, 29.18], [-3.16, 4.06, 29.26], [-3.19, 6.13, 29.23], [-3.18, 1.98, 29.26], [-1.63, 4.05, 28.03], [-4.66, 0.68, 46.67], [-4.67, 4.06, 45.32], [-6.22, 0.68, 45.55], [-6.22, 2.81, 45.51], [-6.22, 5.31, 45.51], [-4.66, 0.68, 44.16], [-4.66, 4.06, 43.41], [-4.67, 0.68, 42.2], [-6.22, 4.06, 42.13], [-6.22, 6.11, 42.17], [-6.22, 2.01, 42.17], [-4.67, 4.06, 40.9], [-4.66, 0.68, 40.2], [-4.67, 4.06, 38.94], [-6.22, 0.68, 38.94], [-6.22, 2.74, 38.94], [-6.22, 5.38, 38.94], [-4.67, 0.68, 37.68], [-4.66, 4.06, 36.99], [-4.67, 0.68, 35.73], [-6.22, 4.06, 35.73], [-6.22, 6.12, 35.73], [-6.22, 2.0, 35.73], [-4.67, 4.06, 34.47], [-4.66, 0.68, 33.78], [-4.65, 4.06, 32.54], [-6.22, 0.68, 32.53], [-6.22, 2.74, 32.52], [-6.22, 5.38, 32.53], [-4.65, 0.67, 31.28], [-4.63, 4.08, 30.61], [-4.71, 0.68, 29.34], [-6.22, 4.07, 29.42], [-6.22, 6.12, 29.41], [-6.22, 2.0, 29.46], [-4.78, 3.98, 28.11]], "largest_force_eV_per_A": 0.048}, "run_times": ["structure search with the learned potential PET-MAD and D3 (216 atoms): 736 s on 16 vCPUs (AMD EPYC).", "r²SCAN+rVV10 potentials and edges of a bulk crystal in our DFT code, 2 runs (4 to 6 atoms): 3 to 5 s each on 16 vCPUs (AMD EPYC, Intel Xeon).", "HSE06 band edges of a bulk crystal in our DFT code, 2 runs (4 to 6 atoms): 5 to 23 s each on 16 vCPUs (Intel Xeon).", "r²SCAN+rVV10 relaxation of a slab in our DFT code, 3 runs (72 to 216 atoms): 54 to 503 s each on 16 vCPUs (AMD EPYC).", "r²SCAN+rVV10 single point of a slab in our DFT code, 3 runs (72 to 216 atoms): 42 to 251 s each on 16 vCPUs (AMD EPYC)."]}